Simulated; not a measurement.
{"material": "Fm-3m Pb(111) on R-3m YOF(0001)", "family": "metals on semiconductors and insulators", "design": {"substrate": "YOF", "film": "Pb", "fit": 1}, "method": "One abrupt interface between two stoichiometric slabs in vacuum, at 0 K, with the film strained to the substrate. Indices are on the axes of each space group's standard setting. Each crystal was relaxed beforehand in r²SCAN+rVV10 in VASP. The learned potential PET-MAD ranked its faces and endings, and with D3 chose the arrangement, and but for magnetic metals and some other magnets set the film's thinning and inner displacements and each slab's far face, which DFT holds as they are. r²SCAN+rVV10 in our DFT code (PAW, 480 eV, dipole correction) relaxed up to 6 Å on each side of the interface, and the same atoms of each slab alone, for up to three pairs of endings. The values are those of the pair with the highest work of separation less the cost of its two cuts, which is the potential's less what the bare slabs gain in DFT. Band edges are those of the unstrained bulk crystals in HSE06, plus any spin–orbit shift from r²SCAN in VASP, lined up by the atoms' potentials in each slab's middle, and followed to the interface along any field there.", "check_against_measurements": {"summary": "The barriers were compared with published measurements on 249 pairs, whatever face was measured and with a pair's two barriers related by its measured gap, and were 0.45 eV off for electrons and 0.53 for holes (root mean square), with the largest misses on wide gaps. Their differences between two substrates under one metal beat predicting none, though for electrons only narrowly without the gaps of over 5 eV, but those between two metals on one substrate didn't: they were 0.44 eV off against 0.38, though 70% of those measured at 0.2 eV or more had the right sign. The works were compared with those of 62 pairs, mostly from liquid drops on ceramics or glass and then raised by 28% (the median by which the solid metals' calculated surface energies exceed their liquids' measured surface tensions), and were 0.76 J/m² too high on average, most of all on nitrides, SiC and diamond, and their differences were worse than predicting none (1.04 against 0.54 J/m²). The dipole is unchecked. Where two metals' barriers were calculated to differ by 0.65 eV or more, the measured difference was typically a third of that, so a ranking of metals is the calculation's, and may not hold in real contacts. The 25 electron barriers that were calculated at 0.6 eV or less, with 1.5 eV or more for holes, were 0.5 eV too low on average. About a fifth of the library was added after this comparison: most of its magnets, ordered alloys and semimetals, every crystal of over 24 atoms, and those with Pr, Nd or a noble gas. Eleven electron barriers with those metals, seven of them Cr's, were then 0.77 eV off, or 0.43 without Cr on BN, which was 2.2 eV too low. Three more were stopped unfinished.", "properties": {"electron barrier": {"bar": "missed, with an error in a change of substrate of 0.63 eV, against a bar of 0.40 and 1.31 for predicting no change", "least_change_taken_as_resolved": "0.65 eV"}, "hole barrier": {"bar": "missed, with an error in a change of substrate of 0.80 eV, against a bar of 0.40 and 1.71 for predicting no change", "least_change_taken_as_resolved": "0.8 eV"}}, "failed": {"a barrier's change between two metals on one substrate": "an error of 0.44 eV, against a bar of 0.40 and 0.38 for predicting no change", "work of separation": "an error in a change of 1.04 J/m², against a bar of 0.45 and 0.54 for predicting no change"}}, "known_limit": "Against measurements of liquid metals on crystals with a gap, this method's works of separation did worse than predicting no change. They are those of ideal, clean faces, and can be many times the measured ones, above all on diamond, SiC and nitrides. Our DFT code often warns that a k-mesh, which is shifted off Γ, lacks the crystal's symmetry. For 107 bulk crystals with that warning, the HSE06 gaps were within 0.1 eV of VASP's. Its effect on the slabs is untested.", "warnings": ["Nothing tests how far the two crystals would react in time, or whether this interface could be grown. Other faces, endings or oxygen contents can give very different values."], "substrate": {"formula": "YOF", "space_group": "R-3m", "lattice_lengths_A": [3.786, 3.786, 18.832], "face": "(0001)", "cells_in_the_ending": 1, "outer_planes_before_relaxing": "F, Y at 1.0 Å, O at 1.6 Å", "on_the_relaxed_bare_face": "each element's outermost atom lies at a depth of 0.0 Å for F, 1.1 Å for Y and 1.6 Å for O", "hse06_gap_eV": 6.66, "r2scan_rvv10_gap_without_spin_orbit_coupling_eV": 5.47, "spin_orbit_coupling_included": true, "bare_ionisation_energy_eV": 7.53, "bare_electron_affinity_eV": 0.87}, "film": {"formula": "Pb", "space_group": "Fm-3m", "lattice_lengths_A": [4.963, 4.963, 4.963], "face": "(111)", "cells_in_the_ending": 1, "outer_planes_before_relaxing": "Pb, Pb at 2.9 Å", "note": "The lattice lengths are the unstrained crystal's, and the bare levels the strained film's.", "bare_work_function_eV": 3.92}, "fit": "9 cells of Pb(111) on 7 of YOF(0001), with [1-10] along [41-50], in 86.9 Å² and 171 atoms; the film is strained by −4.9% and −4.9% in the plane and +5.2% along its normal", "values": {"electron_barrier_eV": 2.8, "hole_barrier_eV": 3.86, "work_of_separation_J_per_m2": 0.32, "shortest_distance_across_A": 3.04, "interface_dipole_eV": 0.24}, "standard_errors": {}, "definitions": {"electron_barrier_eV": "The substrate's conduction edge less the Fermi level.", "hole_barrier_eV": "The Fermi level less the substrate's valence edge.", "work_of_separation_J_per_m2": "The energy to part the interface into two relaxed slabs, with the film still strained.", "shortest_distance_across_A": "The shortest distance between an atom of the substrate and one of the film.", "interface_dipole_eV": "How far joining raises the film's levels against the substrate's, from where a common vacuum level puts them."}, "search": ["the learned potential PET-MAD, with D3's dispersion, relaxed 32 placings, and has a work of separation of 0.46 J/m² for this one", "YOF ends, before relaxing and in one cell of its face, in F, Y at 1.0 Å, O at 1.6 Å"], "other_endings": [], "bonding": "shortest distance across 3.04 Å (Pb–F, the film's atom first); contacts within 1.17 times their covalent radii and 0.7 Å of both atoms' shortest: none", "structure": {"cell_A": [[-1.893, 9.836, 0.0], [-7.572, -6.558, 0.0], [0.0, 0.0, 46.08]], "symbols": "F Y O O Y F F Y O O Y F F Y O O Y F F Y O O Y F F Y O O Y F F Y O O Y F F Y O O Y F F Y O O Y F F Y O O Y F F Y O O Y F F Y O O Y F F Y O O Y F F Y O O Y F F Y O O Y F F Y O O Y F F Y O O Y F F Y O O Y F F Y O O Y F F Y O O Y F F Y O O Y F F Y O O Y F Pb Pb Pb Pb Pb Pb Pb Pb Pb Pb Pb Pb Pb Pb Pb Pb Pb Pb Pb Pb Pb Pb Pb Pb Pb Pb Pb Pb Pb Pb Pb Pb Pb Pb Pb Pb Pb Pb Pb Pb Pb Pb Pb Pb Pb", "substrate_atoms": 126, "positions_from_the_learned_potential_A": [[-3.78, -2.18, 6.88], [-5.68, -1.09, 7.94], [-5.68, -3.28, 8.51], [-5.68, -1.09, 10.2], [-7.57, 0.0, 10.76], [-3.79, -2.19, 11.82], [-3.79, -0.0, 13.18], [-3.79, -2.19, 14.22], [-5.68, -1.09, 14.78], [-3.79, -2.19, 16.49], [-5.68, -1.09, 17.05], [-5.68, -3.28, 18.1], [-5.68, -1.09, 19.5], [-7.58, 0.0, 20.5], [-3.79, -2.19, 21.1], [-3.79, 0.01, 22.8], [-3.79, -2.19, 23.33], [-5.68, -1.1, 24.46], [-5.68, 1.1, 6.88], [-7.57, 2.19, 7.94], [-7.57, 0.0, 8.51], [-7.57, 2.19, 10.2], [-0.0, 0.0, 10.76], [-5.68, 1.09, 11.82], [-5.68, 3.28, 13.18], [-5.68, 1.09, 14.22], [-7.57, 2.19, 14.78], [-5.68, 1.09, 16.49], [-7.57, 2.19, 17.05], [-7.57, 0.0, 18.1], [-7.57, 2.19, 19.5], [-0.0, 0.0, 20.5], [-5.68, 1.09, 21.09], [-5.67, 3.28, 22.79], [-5.69, 1.09, 23.32], [-7.57, 2.19, 24.44], [-1.89, 1.1, 6.88], [-3.79, 2.19, 7.94], [-3.78, 0.0, 8.51], [-3.79, 2.19, 10.2], [-5.68, 3.28, 10.76], [-1.89, 1.09, 11.82], [-1.89, 3.28, 13.18], [-1.89, 1.09, 14.22], [-3.79, 2.19, 14.78], [-1.89, 1.09, 16.49], [-3.79, 2.19, 17.05], [-3.79, 0.0, 18.1], [-3.79, 2.19, 19.5], [-5.68, 3.28, 20.5], [-1.9, 1.09, 21.09], [-1.89, 3.28, 22.79], [-1.9, 1.09, 23.31], [-3.79, 2.2, 24.48], [-3.78, 4.38, 6.88], [-5.68, 5.46, 7.94], [-5.68, 3.28, 8.51], [-5.68, 5.47, 10.2], [-5.68, -3.28, 10.76], [-3.79, 4.37, 11.82], [-3.79, 6.56, 13.18], [-3.79, 4.37, 14.22], [-5.68, 5.46, 14.78], [-3.79, 4.37, 16.49], [-5.68, 5.46, 17.05], [-5.68, 3.28, 18.1], [-5.68, 5.47, 19.5], [-5.68, -3.28, 20.5], [-3.79, 4.38, 21.09], [-3.78, 6.56, 22.8], [-3.79, 4.38, 23.31], [-5.68, 5.46, 24.46], [-7.57, 4.38, 6.88], [-7.57, -4.37, 7.94], [-9.46, 3.28, 8.51], [-7.57, -4.37, 10.2], [-1.89, 3.28, 10.76], [-7.57, 4.37, 11.82], [-5.68, -3.28, 13.18], [-7.57, 4.37, 14.22], [-7.57, -4.37, 14.78], [-7.57, 4.37, 16.49], [-7.57, -4.37, 17.05], [-9.47, 3.28, 18.1], [-7.57, -4.37, 19.5], [-1.89, 3.28, 20.5], [-7.57, 4.37, 21.09], [-5.68, -3.28, 22.8], [-7.57, 4.36, 23.32], [-7.58, -4.38, 24.48], [-7.57, -2.18, 6.88], [-1.89, 5.46, 7.94], [-1.89, 3.28, 8.51], [-1.89, 5.47, 10.2], [-3.79, 6.56, 10.76], [-7.57, -2.19, 11.82], [-7.57, -0.0, 13.18], [-7.57, -2.19, 14.22], [-1.89, 5.46, 14.78], [-7.57, -2.19, 16.49], [-1.89, 5.46, 17.05], [-1.89, 3.28, 18.1], [-1.89, 5.47, 19.5], [-3.79, 6.56, 20.51], [-7.57, -2.19, 21.09], [-7.58, -0.01, 22.79], [-7.57, -2.19, 23.32], [-1.88, 5.46, 24.48], [-1.89, 7.65, 6.88], [-1.89, -1.09, 7.94], [-3.78, 6.56, 8.51], [-1.89, -1.09, 10.2], [-3.79, 0.0, 10.76], [-1.89, 7.65, 11.82], [-1.89, 9.84, 13.18], [-1.89, 7.65, 14.22], [-1.89, -1.09, 14.78], [-1.89, 7.65, 16.49], [-1.89, -1.09, 17.05], [-3.79, 6.56, 18.1], [-1.9, -1.09, 19.5], [-3.79, -0.0, 20.5], [-1.89, 7.65, 21.09], [-0.0, 0.01, 22.79], [-1.89, 7.66, 23.32], [-1.9, -1.09, 24.47], [-6.22, 5.64, 39.2], [-6.86, 3.82, 36.28], [-4.97, 4.18, 33.23], [-6.33, 5.69, 30.13], [-6.9, 3.87, 27.34], [-4.96, -0.92, 39.2], [-5.6, -2.74, 36.28], [-3.7, -2.38, 33.23], [-5.05, -0.87, 30.14], [-5.65, -2.63, 27.21], [-5.59, 2.36, 39.2], [-6.23, 0.54, 36.28], [-4.34, 0.9, 33.23], [-5.68, 2.41, 30.23], [-6.27, 0.6, 27.36], [-3.7, 7.82, 39.2], [-4.34, 6.0, 36.28], [-2.44, 6.37, 33.23], [-3.8, 7.87, 30.16], [-4.42, 6.04, 27.19], [-2.43, 1.26, 39.2], [-3.07, -0.55, 36.28], [-1.18, -0.19, 33.23], [-2.53, 1.32, 30.16], [-3.07, -0.5, 27.21], [-3.06, 4.54, 39.2], [-3.71, 2.72, 36.28], [-1.81, 3.09, 33.23], [-3.17, 4.59, 30.15], [-3.74, 2.74, 27.16], [-8.74, 3.45, 39.2], [-1.81, 8.19, 36.28], [-7.49, 2.0, 33.23], [-8.85, 3.51, 30.24], [-1.85, 8.26, 27.39], [-7.48, -3.11, 39.2], [-0.55, 1.63, 36.28], [-6.23, -4.56, 33.23], [-7.59, -3.05, 30.15], [-0.55, 1.73, 27.19], [-8.11, 0.17, 39.2], [-1.18, 4.91, 36.28], [-6.86, -1.28, 33.23], [-8.22, 0.21, 30.25], [-1.28, 5.0, 27.19]], "relaxed_positions_A": [[-3.78, -2.18, 6.88], [-5.68, -1.09, 7.94], [-5.68, -3.28, 8.51], [-5.68, -1.09, 10.2], [-7.57, 0.0, 10.76], [-3.79, -2.19, 11.82], [-3.79, 0.0, 13.18], [-3.79, -2.19, 14.22], [-5.68, -1.09, 14.78], [-3.79, -2.19, 16.49], [-5.68, -1.09, 17.05], [-5.68, -3.28, 18.1], [-5.68, -1.09, 19.46], [-7.57, 0.0, 20.51], [-3.79, -2.19, 21.07], [-3.79, 0.0, 22.76], [-3.79, -2.19, 23.33], [-5.68, -1.09, 24.37], [-5.68, 1.1, 6.88], [-7.57, 2.19, 7.94], [-7.57, 0.0, 8.51], [-7.57, 2.19, 10.2], [-0.0, 0.0, 10.76], [-5.68, 1.09, 11.82], [-5.68, 3.28, 13.18], [-5.68, 1.09, 14.22], [-7.57, 2.19, 14.78], [-5.68, 1.09, 16.49], [-7.57, 2.19, 17.05], [-7.57, 0.0, 18.1], [-7.57, 2.19, 19.46], [0.0, 0.0, 20.51], [-5.68, 1.09, 21.07], [-5.68, 3.28, 22.76], [-5.68, 1.09, 23.32], [-7.57, 2.19, 24.37], [-1.89, 1.1, 6.88], [-3.79, 2.19, 7.94], [-3.78, 0.0, 8.51], [-3.79, 2.19, 10.2], [-5.68, 3.28, 10.76], [-1.89, 1.09, 11.82], [-1.89, 3.28, 13.18], [-1.89, 1.09, 14.22], [-3.79, 2.19, 14.78], [-1.89, 1.09, 16.49], [-3.79, 2.19, 17.05], [-3.79, 0.0, 18.1], [-3.79, 2.19, 19.46], [-5.68, 3.28, 20.51], [-1.89, 1.09, 21.07], [-1.89, 3.28, 22.76], [-1.89, 1.09, 23.32], [-3.79, 2.19, 24.38], [-3.78, 4.38, 6.88], [-5.68, 5.46, 7.94], [-5.68, 3.28, 8.51], [-5.68, 5.47, 10.2], [-5.68, -3.28, 10.76], [-3.79, 4.37, 11.82], [-3.79, 6.56, 13.18], [-3.79, 4.37, 14.22], [-5.68, 5.46, 14.78], [-3.79, 4.37, 16.49], [-5.68, 5.46, 17.05], [-5.68, 3.28, 18.1], [-5.68, 5.46, 19.46], [-5.68, -3.28, 20.51], [-3.79, 4.37, 21.07], [-3.78, 6.56, 22.76], [-3.79, 4.37, 23.32], [-5.68, 5.46, 24.37], [-7.57, 4.38, 6.88], [-7.57, -4.37, 7.94], [-9.46, 3.28, 8.51], [-7.57, -4.37, 10.2], [-1.89, 3.28, 10.76], [-7.57, 4.37, 11.82], [-5.68, -3.28, 13.18], [-7.57, 4.37, 14.22], [-7.57, -4.37, 14.78], [-7.57, 4.37, 16.49], [-7.57, -4.37, 17.05], [-9.47, 3.28, 18.1], [-7.57, -4.37, 19.46], [-1.89, 3.28, 20.51], [-7.57, 4.37, 21.07], [-5.68, -3.28, 22.76], [-7.57, 4.37, 23.32], [-7.57, -4.37, 24.38], [-7.57, -2.18, 6.88], [-1.89, 5.46, 7.94], [-1.89, 3.28, 8.51], [-1.89, 5.47, 10.2], [-3.79, 6.56, 10.76], [-7.57, -2.19, 11.82], [-7.57, 0.0, 13.18], [-7.57, -2.19, 14.22], [-1.89, 5.46, 14.78], [-7.57, -2.19, 16.49], [-1.89, 5.46, 17.05], [-1.89, 3.28, 18.1], [-1.89, 5.46, 19.46], [-3.79, 6.56, 20.51], [-7.57, -2.19, 21.07], [-7.57, -0.0, 22.76], [-7.57, -2.19, 23.32], [-1.89, 5.46, 24.38], [-1.89, 7.65, 6.88], [-1.89, -1.09, 7.94], [-3.78, 6.56, 8.51], [-1.89, -1.09, 10.2], [-3.79, 0.0, 10.76], [-1.89, 7.65, 11.82], [-1.89, 9.84, 13.18], [-1.89, 7.65, 14.22], [-1.89, -1.09, 14.78], [-1.89, 7.65, 16.49], [-1.89, -1.09, 17.05], [-3.79, 6.56, 18.1], [-1.89, -1.09, 19.46], [-3.79, -0.0, 20.51], [-1.89, 7.65, 21.07], [-0.0, 0.0, 22.76], [-1.89, 7.65, 23.32], [-1.89, -1.09, 24.37], [-6.39, 5.59, 39.28], [-7.03, 3.77, 36.35], [-5.14, 4.14, 33.31], [-6.3, 5.7, 30.15], [-6.91, 3.89, 27.37], [-5.13, -0.97, 39.28], [-5.77, -2.79, 36.35], [-3.88, -2.42, 33.31], [-5.04, -0.88, 30.17], [-5.65, -2.67, 27.31], [-5.76, 2.31, 39.28], [-6.4, 0.49, 36.35], [-4.51, 0.86, 33.31], [-5.68, 2.41, 30.24], [-6.28, 0.61, 27.4], [-3.87, 7.78, 39.28], [-4.51, 5.96, 36.35], [-2.61, 6.32, 33.31], [-3.77, 7.86, 30.18], [-4.4, 6.08, 27.31], [-2.6, 1.22, 39.28], [-3.25, -0.6, 36.35], [-1.35, -0.24, 33.31], [-2.52, 1.3, 30.24], [-3.12, -0.48, 27.33], [-3.24, 4.5, 39.28], [-3.88, 2.68, 36.35], [-1.98, 3.04, 33.31], [-3.16, 4.58, 30.24], [-3.76, 2.79, 27.36], [-8.91, 3.4, 39.28], [-1.98, 8.14, 36.35], [-7.66, 1.95, 33.31], [-8.82, 3.49, 30.24], [-1.86, 8.25, 27.41], [-7.65, -3.15, 39.28], [-0.72, 1.58, 36.35], [-6.4, -4.61, 33.31], [-7.57, -3.07, 30.22], [-0.6, 1.69, 27.37], [-8.28, 0.13, 39.28], [-1.35, 4.86, 36.35], [-7.03, -1.33, 33.31], [-8.19, 0.2, 30.26], [-1.25, 4.96, 27.38]], "largest_force_eV_per_A": 0.018}, "run_times": ["structure search with the learned potential PET-MAD and D3 (171 atoms): 249 s on 16 vCPUs (AMD EPYC).", "r²SCAN+rVV10 potentials and edges of a bulk crystal in our DFT code (6 atoms): 11 s on 16 vCPUs (AMD EPYC).", "HSE06 band edges of a bulk crystal in our DFT code (6 atoms): 9 s on 16 vCPUs (AMD EPYC).", "r²SCAN+rVV10 relaxation of a slab in our DFT code, 3 runs (45 to 171 atoms): 37 to 397 s each on 16 vCPUs (AMD EPYC, Intel Xeon).", "r²SCAN+rVV10 single point of a slab in our DFT code (171 atoms): 275 s on 60 vCPUs (Intel Xeon).", "r²SCAN+rVV10 single point of a slab in our DFT code, 2 runs (45 to 126 atoms): 48 to 189 s each on 16 vCPUs (AMD EPYC, Intel Xeon)."]}